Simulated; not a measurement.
{"formula": "CaB12Cl12", "space_group": "C2/c", "property": "orbital make-up of the electronic states", "method": {"name": "r²SCAN+rVV10, with Löwdin's projections of the states", "program": "our DFT code", "known_error": "In our tests on 61 crystals, our DFT code and VASP agreed within 0.05 eV on a centre and 1 point on a share nine times in ten, but another choice of orbitals often changes a share by 10 to 60% of itself, and typically moves a centre by 0.1 eV, or by 0.3 for an early metal's d and 0.7 for a metal's p."}, "notes": ["Our DFT code projects the states on free atoms' orbitals, made orthogonal by Löwdin's method, and our own script averages over energy, so counts and shares are approximate.", "A shell's centre is the mean energy of the middle 80% of its filled states, over all its element's atoms, and its marks are the means around their 10% and 90% points. Its count includes its share of the bonds, so a formally empty shell has one too.", "Energies are from the valence-band top, and states are counted down to −17 eV. A shell may have gaps between its marks, so its centre is a mean and needn't be a level. Weight in a distant band can pull a mark far out, and the centre too.", "The shares of the highest filled and the lowest empty state are means over any states that are degenerate with them. Those within 0.3 eV can differ, since a flatter band nearby can outweigh that state.", "The empty d shell of Ca is projected on for the shares, and not for the counts.", "The d shell of Ca is wide enough to take in part of the neighbours' states, so its weight in the filled states can be too high.", "The remaining notes are on the crystal's structure and ground state.", "The gap in r²SCAN+rVV10 is typically 20 to 30% too narrow, by our tests."], "caution": "Some of these results are doubtful; see the notes after them.", "structure": {"cell": {"a": 8.547, "b": 15.82, "c": 14.619, "beta": 91.67}, "sites": [["Ca", "4e", 0, 0.1752, 0.25], ["B", "8f", 0.0312, 0.1611, 0.8658], ["B", "8f", 0.0673, 0.0703, 0.7968], ["B", "8f", 0.0687, 0.2522, 0.7967], ["B", "8f", 0.126, 0.2167, 0.6876], ["B", "8f", 0.1291, 0.1045, 0.6867], ["B", "8f", 0.1876, 0.1611, 0.7882], ["Cl", "8f", 0.0699, 0.1611, 0.9858], ["Cl", "8f", 0.1164, 0.3321, 0.1647], ["Cl", "8f", 0.1357, 0.0284, 0.3448], ["Cl", "8f", 0.1543, 0.348, 0.8399], ["Cl", "8f", 0.2363, 0.2251, 0.3795], ["Cl", "8f", 0.239, 0.4528, 0.3811]], "relaxed_in": "r²SCAN+rVV10", "starting_structure": "a guess, made by putting other elements into another crystal's structure, and relaxing or resizing it with learned potentials"}, "values": {"filled_shells": {"B 2p": {"electrons_per_atom": 2.3, "centre_eV": null, "lower_mark_eV": null, "upper_mark_eV": -1.0}, "Cl 3p": {"electrons_per_atom": 5.3, "centre_eV": -2.69, "lower_mark_eV": -5.4, "upper_mark_eV": -1.0}}, "shares_within_0.3_eV_of_the_valence_band_top_percent": {"Cl 3p": 62, "B 2p": 35, "the rest": 3}, "shares_within_0.3_eV_of_the_conduction_band_bottom_percent": {"Cl 3p": 29, "B 2p": 21, "Ca 3d": 7, "the rest": 44}, "shares_of_the_highest_filled_state_percent": {"Cl 3p": 64, "B 2p": 34, "the rest": 2}, "shares_of_the_lowest_empty_state_percent": {"Cl 3p": 26, "B 2p": 21, "Ca 3d": 6, "the rest": 47}}, "ground_state": {"method": "r²SCAN+rVV10", "program": "our DFT code", "energy_above_hull_meV_per_atom": 0, "magnetic_order": "none"}, "notes_on_the_results": {"notes": ["Part of B 2p lies far down, among the s bands, which pull its lower mark down to −14.4 eV, and can pull its centre too, which comes out at −6.03 eV, so neither is given as a value.", "The rest of the states lies in shells that aren't named, such as most elements' outer s, or in no orbital, as between the atoms. At the conduction-band bottom it is so large that the named shells are a poor description. Most metals' empty p shells aren't projected on, so their neighbours' counts and shares take in part of that weight.", "The remaining notes are on the crystal's structure and ground state.", "The crystal's relaxation began in space group Cc with 50 atoms in the primitive cell, and ended within 0.03 Å of the higher symmetry of space group C2/c."]}, "run_times": {"this_property": ["Our DFT code, r²SCAN+rVV10 single point with density of states, 2 runs (50 atoms, 48 k-points, 256-point k-mesh for the density of states): 3.1 to 8.5 min each on 16 vCPUs.", "Of these, the runs added for the analysis of the shells (methods run: r²SCAN+rVV10) used 50 vCPU-minutes.", "Of these, the runs added for the analysis of the band edges (methods run: r²SCAN+rVV10) used 2.3 vCPU-hours.", "A calculation may also rest on runs that weren't added for it."]}}